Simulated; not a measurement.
{"reaction": "TaCl5 + PH3 → Ta(PH2)Cl4 + HCl", "what": "Protolysis in the gas: the PH2 of PH3 takes the place of Cl on Ta, and that leaves with its H.", "about": "One reaction of two uncharged molecules in the gas. The first is a precursor for atomic layer or chemical vapour deposition, a fragment of one or the product of its earlier exchanges, and the other a co-reactant, etchant, by-product or radical that it may meet. Such reactions run where doses overlap, and are only analogues of those on a surface. The reaction was listed by rule, so the same pair may react faster in another way, and its molecules may never have been made. Each is taken as a monomer, though some, such as BH3 and many of Al's, dimerise. Formulas show which atoms are joined, and no multiple bonds.", "method": {"program": "PySCF 2.15.1, in Gaussian basis sets with density fitting. Elements beyond Kr have scalar-relativistic core potentials, and lighter ones no relativity.", "search": "The learned potential OrbMol-v2 searched each molecule's shapes, conformers and spins. It sought the path from random guesses with the bonds half made, and by drawing the free molecules together, and followed each saddle down on both sides. Isomers of one complex are taken to interconvert freely.", "structures": "The lowest few forms of each molecule and the lowest path's saddles were relaxed in ωB97X-D3(BJ), in def2-TZVP with def2-SVP on C and H. So were that path's intermediates, and the reactants' complex and the deepest one where the potential binds them by over 34 kJ/mol, in one whole spin. That functional also gave the harmonic vibrations (by finite differences), the dipoles, the Mayer bond orders and the Hirshfeld charges, whose free atoms are spherical, spin-restricted Hartree–Fock ones.", "energies": "Single points on those structures in def2-TZVPD, with no counterpoise correction. ωB97M-V is the main method, and each molecule has the spin that is lowest in it. Open shells are unrestricted, and so is a singlet saddle, pair's complex or molecule with a partly filled d shell, where ωB97X-D3(BJ) finds that lower. Those states were tested for stability only in that functional, from which the others start. The d⁰ molecules of Cr, Ru and Os were tested too, unless a doubt says otherwise, but are taken as open shells only where all four functionals prefer that by 8 kJ/mol or more, since exact exchange favours it. Other singlet molecules are restricted and untested. r²SCAN has no exact exchange, and usually puts barriers too low. Spin–orbit coupling is left out, but for the levels of free O, OH and halogen atoms, which are from separate first-order PBE0 runs in our DFT code.", "CCSD(T)": "On restricted Hartree–Fock orbitals with a frozen core, in def2-TZVPP, plus MP2's change on going to def2-QZVPP. It isn't extrapolated to a complete basis. Transition metals' outer s and p shells, and the d shells of Ga to Br and In to I, are correlated in these valence bases with no counterpoise correction, which overbinds their saddles and complexes (by up to 26 kJ/mol, or 39%, in a few tests in MP2).", "thermal_terms": "Ideal gases at 1 bar, of rigid rotors with unscaled harmonic vibrations, each in one conformer. The entropy of modes under about 100 cm⁻¹ is damped by Grimme's formula. All the methods share these terms.", "rates": "Transition-state theory from the free reactants over each saddle, with Eckart's tunnelling. That is in series with their meeting, as hard spheres 5 Å across, and with the products' parting, by detailed balance with such a meeting (or for a single product, with its falling apart at kT/h). They're forward rates, in the limit of high pressure, with any complex in a steady state. An error of 10 kJ/mol changes one eightfold at 300 °C. The shared entropies' error can be tenfold too, and isn't in the spread."}, "known_errors": ["Against measurements on small molecules, ωB97M-V missed three of our five marks. Its reaction enthalpies are off by 7 kJ/mol on average (8%) in 27 cases with no transition metal, which passed, and by 20 (24%) in 14 with one, which missed. Its 16 rates of abstraction are off threefold on average, which passed. Its 12 other rates are off twentyfold, and their changes between like cases by 106%, which missed. The worst are its only two of transition metals: Ti(NMe2)4 with NH3 is ten million times too slow, for no known reason, and Fe(CO)4 with H2, which changes spin, 20,000 times too fast. Its 20 activation energies are off by 7 kJ/mol (42%), which missed. In that order CCSD(T), which lacks that Ti case, is off by 6%, 16%, elevenfold, eightfold and 21%. Four more cases have no calculated rate. Nearly all the rates are of silanes and germanes, and none is of Mo, W, Ru, Rh or Ir, nor of an exchange between centres, a silylation, an addition to an oxo or a transfer of O.", "In 47 random cases with a rate, most of them small, a separate search from other random starts gave one over ten times higher in 1 (2%), by 300,000 times, and over ten times lower in 2.", "DFT refines only the potential's lowest saddle for a stage, unless that fails. "], "molecules": {"TaCl5": {"spin": "singlet", "reacting_bonds": ["Ta–Cl 2.27 Å, order 1.22"], "charges_e": ["Ta +0.61"], "dipole_D": 0.0, "symmetry_number": 6}, "PH3": {"spin": "singlet", "reacting_bonds": ["H–P 1.42 Å, order 0.98"], "dipole_D": 0.72, "symmetry_number": 3}, "Ta(PH2)Cl4": {"spin": "singlet", "reacting_bonds": ["Ta–P 2.47 Å, order 1.18"], "charges_e": ["Ta +0.54"], "dipole_D": 0.89, "symmetry_number": 1}, "HCl": {"spin": "singlet", "reacting_bonds": ["H–Cl 1.28 Å, order 0.99"], "dipole_D": 1.26, "symmetry_number": 1}}, "reaction_enthalpy_at_298_K_kJ_mol": {"ωB97M-V": 84.3, "PW6B95-D3(BJ)": 82.0, "PBE0-D3(BJ)": 76.7, "r²SCAN-D4": 85.4, "CCSD(T)": 79.6, "range": "8.7 kJ/mol, 11% of their mean size", "signs": "agree"}, "of_which_zero_point_kJ_mol": -1.1, "reaction_entropy_at_298_K_J_mol_K": 5.9, "ωB97M-V_reaction_free_energy_at_1_bar_kJ_mol": {"100 °C": 82.0, "200 °C": 81.1, "300 °C": 79.9, "400 °C": 78.6}, "paths": [{"whole_spin": "singlet", "tries": 192, "path": "The lowest found. A lower one may exist.", "stages": [{"saddle_between": "the reactants' complex and the products' complex, by descents in DFT", "imaginary_mode_cm-1": "564i", "enthalpy_over_the_free_reactants_at_298_K_kJ_mol": {"ωB97M-V": 92.5, "PW6B95-D3(BJ)": 86.8, "PBE0-D3(BJ)": 73.0, "r²SCAN-D4": 80.7, "CCSD(T)": 90.2, "range": "19.5 kJ/mol, 23% of their mean size", "signs": "agree"}, "of_which_zero_point_kJ_mol": -1.2, "entropy_at_298_K_J_mol_K": -148.3, "parting": ["Ta–Cl 2.71 Å, order 0.47", "H–P 1.83 Å, order 0.33"], "forming": ["Ta–P 2.58 Å, order 0.87", "H–Cl 1.44 Å, order 0.61"], "charge_on_the_first_reactants_atoms_e": -0.05, "structure_Å": "Ta 0.00 0.00 0.00; Cl -1.95 0.67 1.00; Cl 1.65 0.70 1.37; Cl -0.01 -2.17 0.78; Cl -1.80 -0.93 -1.79; Cl 0.18 1.77 -1.47; P 1.23 -1.17 -1.94; H 2.16 -0.28 -2.51; H -0.54 -1.33 -2.38; H 2.07 -2.18 -1.43"}], "lowest_complexes_found": [{"what": "the reactants' complex", "enthalpy_over_the_free_reactants_at_298_K_kJ_mol": {"ωB97M-V": -59.4, "PW6B95-D3(BJ)": -62.4, "PBE0-D3(BJ)": -67.2, "r²SCAN-D4": -58.2, "range": "9.0 kJ/mol, 15% of their mean size", "signs": "agree"}, "entropy_at_298_K_J_mol_K": -145.3, "parting": ["Ta–Cl 2.32 Å, order 1.12", "H–P 1.41 Å, order 0.95"], "forming": ["Ta–P 2.66 Å, order 0.59", "H–Cl 3.25 Å, order 0.00"], "charge_on_the_first_reactants_atoms_e": -0.26}]}], "rates": {"°C": [100, 200, 300, 400], "log10_rate_constant_cm3_per_molecule_and_s": {"ωB97M-V": [-27.0, -24.1, -22.1, -20.7], "PW6B95-D3(BJ)": [-26.2, -23.5, -21.6, -20.3], "PBE0-D3(BJ)": [-24.4, -22.1, -20.5, -19.3], "r²SCAN-D4": [-25.4, -22.8, -21.1, -19.8], "CCSD(T)": [-26.7, -23.8, -21.9, -20.6], "range": [2.6, 2.0, 1.6, 1.4]}, "ωB97M-V_log10_chance_per_collision": [-17.6, -14.7, -12.8, -11.5], "ωB97M-V_limited_at_300_°C_by": "a saddle", "ωB97M-V_tunnelling_factor_at_the_highest_saddle": [1.2, 1.1, 1.1, 1.1]}, "run_times": ["search over shapes, conformers and spins, with the learned potential OrbMol-v2, 4 runs (2 to 8 atoms): 10 to 21 s each on 4 vCPUs (AMD EPYC, Intel Xeon).", "ωB97X-D3(BJ) relaxations and vibrations, and single points in four functionals, in PySCF, 2 runs (6 to 8 atoms): 362 to 623 s each on 8 vCPUs (AMD EPYC).", "ωB97X-D3(BJ) relaxations and vibrations, and single points in four functionals, in PySCF, 2 runs (2 to 4 atoms): 8 to 21 s each on 4 vCPUs (AMD EPYC).", "search for a reaction's path, with the learned potential OrbMol-v2, 2 runs (10 atoms): 153 to 365 s each on 16 vCPUs (AMD EPYC).", "ωB97X-D3(BJ) saddle search and vibrations, and single points in four functionals, in PySCF (10 atoms): 3,669 s on 8 vCPUs (AMD EPYC).", "ωB97X-D3(BJ) relaxation of a complex, its vibrations, and single points in four functionals, in PySCF (10 atoms): 901 s on 8 vCPUs (AMD EPYC).", "CCSD(T) in a triple-zeta basis, and MP2 in that and a quadruple-zeta one, in PySCF, 3 runs (6 to 10 atoms): 460 to 6,195 s each on 16 vCPUs (AMD EPYC, Intel Xeon).", "CCSD(T) in a triple-zeta basis, and MP2 in that and a quadruple-zeta one, in PySCF, 2 runs (2 to 4 atoms): 4 to 7 s each on 4 vCPUs (AMD EPYC)."]}